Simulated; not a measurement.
{"material": "P3₂21 SiO₂(10-10) on R-3 ZnPtF₆(01-12)", "family": "junctions of semiconductors and insulators", "design": {"substrate": "ZnPtF6", "film": "SiO2", "fit": 1}, "method": "One abrupt interface between two stoichiometric slabs in vacuum, at 0 K, with the film strained to the substrate. Indices are on the axes of each space group's standard setting. Each crystal was relaxed beforehand in r²SCAN+rVV10 in VASP. The learned potential PET-MAD ranked its faces and endings, and with D3 chose the arrangement, and but for magnetic metals and some other magnets set the film's thinning and inner displacements and each slab's far face, which DFT holds as they are. r²SCAN+rVV10 in our DFT code (PAW, 480 eV, dipole correction) relaxed up to 6 Å on each side of the interface, and the same atoms of each slab alone, for up to three pairs of endings. The values are those of the pair whose joined cell has the lowest energy in that DFT, once their unlike far faces are allowed for. The joined cells have the same atoms, and what one far face costs more than another is taken from single points of the same method, on slabs as wide as one repeat of the ending, which have those far faces, as the potential relaxed them, under the same top. Band edges are those of the unstrained bulk crystals in HSE06, plus any spin–orbit shift, lined up by the atoms' potentials in each slab's middle, and followed to the interface along any field there. The spin–orbit shifts of ZnPtF₆ are from r²SCAN in VASP.", "check_against_measurements": {"summary": "The valence offsets were compared with published measurements on 103 pairs, whatever face was measured, and the conduction offsets on 40, many of them derived from measured gaps. They were 0.91 and 0.93 eV off (root mean square). Half of the valence offsets were within 0.38 eV, but 19 missed by over 1 eV, and the worst by 3.9 eV. Sorted afterwards, those with a face that is said to be made neutral by a partly filled plane, or with a warning of a field, did no better than predicting no change, and those with a gap of over 6 eV were about 1.2 eV off. The work and the dipole are unchecked. About a fifth of the library was added after this comparison: most of its magnets, ordered alloys and semimetals, every crystal of over 24 atoms, and those with Pr, Nd or a noble gas.", "properties": {"valence offset": {"bar": "missed, with a mean error in a change of 0.92 eV, against a bar of 0.35 and 1.76 for predicting no change", "least_change_taken_as_resolved": "0.95 eV"}, "conduction offset": {"bar": "missed, with a mean error in a change of 0.70 eV, against a bar of 0.35 and 1.42 for predicting no change", "least_change_taken_as_resolved": "0.95 eV"}}}, "known_limit": "Our DFT code often warns that a k-mesh, which is shifted off Γ, lacks the crystal's symmetry. For 107 bulk crystals with that warning, the HSE06 gaps were within 0.1 eV of VASP's. Its effect on the slabs is untested.", "warnings": ["Nothing tests how far the two crystals would react in time, or whether this interface could be grown. Other faces, endings or oxygen contents can give very different values."], "caution": "Some of these results are doubtful; see the notes after them.", "substrate": {"formula": "ZnPtF6", "space_group": "R-3", "lattice_lengths_A": [4.885, 4.885, 13.763], "face": "(01-12)", "cells_in_the_ending": 1, "outer_planes_before_relaxing": "F, F₂ at 1.2 Å, ZnPt at 1.8 Å, F₂ at 2.4 Å (the cut goes through a plane of F₂, and leaves it partly filled, with F)", "on_the_relaxed_bare_face": "each element's outermost atom lies at a depth of 0.0 Å for F, 1.7 Å for Pt and 1.9 Å for Zn", "hse06_gap_eV": 4.27, "r2scan_rvv10_gap_without_spin_orbit_coupling_eV": 2.73, "spin_orbit_coupling_included": true, "bare_ionisation_energy_eV": 10.17, "bare_electron_affinity_eV": 5.9}, "film": {"formula": "SiO2", "space_group": "P3_221", "lattice_lengths_A": [4.874, 4.874, 5.383], "face": "(10-10)", "cells_in_the_ending": 1, "outer_planes_before_relaxing": "O, Si at 0.6 Å, O at 1.1 Å, O at 1.7 Å", "on_the_relaxed_bare_face": "each element's outermost atom lies at a depth of 0.0 Å for O and 0.9 Å for Si", "note": "The lattice lengths are the unstrained crystal's, and the bare levels the strained film's.", "hse06_gap_eV": 7.86, "r2scan_rvv10_gap_without_spin_orbit_coupling_eV": 6.59, "spin_orbit_coupling_included": false, "bare_ionisation_energy_eV": 11.2, "bare_electron_affinity_eV": 3.34}, "fit": "1 cell of SiO₂(10-10) on 1 of ZnPtF₆(01-12), with [1-210] along [2-1-10], in 26.3 Å² and 85 atoms; the film is strained by +0.2% and +0.1% in the plane and +0.0% along its normal", "values": {"valence_offset_eV": -0.14, "conduction_offset_eV": 3.45, "work_of_separation_J_per_m2": null, "shortest_distance_across_A": 1.71, "interface_dipole_eV": 0.89, "alignment": "between types I and II, as the two valence edges are nearly level"}, "standard_errors": {}, "definitions": {"valence_offset_eV": "The film's valence edge less the substrate's.", "conduction_offset_eV": "The film's conduction edge less the substrate's.", "work_of_separation_J_per_m2": "The energy to part the interface into two relaxed slabs, with the film still strained.", "shortest_distance_across_A": "The shortest distance between an atom of the substrate and one of the film.", "interface_dipole_eV": "How far joining raises the film's levels against the substrate's, from where a common vacuum level puts them."}, "search": ["ZnPtF₆ ends, before relaxing and in one cell of its face, in F, F₂ at 1.2 Å, ZnPt at 1.8 Å, F₂ at 2.4 Å (the cut goes through a plane of F₂, and leaves it partly filled, with F)", "SiO₂ ends, before relaxing and in one cell of its face, in O, Si at 0.6 Å, O at 1.1 Å, O at 1.7 Å", "SiO₂ is chiral, and the search may have laid it in either hand"], "other_endings": null, "bonding": "shortest distance across 1.71 Å (Si–F, the film's atom first); contacts within 1.17 times their covalent radii and 0.7 Å of both atoms' shortest: Si–F 3.8 per nm² at 1.71 Å, O–Zn 3.8 per nm² at 1.88 Å", "structure": {"cell_A": [[4.885, 0.0, 0.0], [0.0, 5.385, 0.0], [0.0, 0.0, 53.76]], "symbols": "F F F Zn Pt F F F F F F Zn Pt F F F F F F Zn Pt F F F F F F Zn Pt F F F F F F Zn Pt F F F O O Si Si O O O Si O O O Si Si O O O Si O O O Si Si O O O Si O O O Si Si O O O Si O O O Si Si O O O Si O", "substrate_atoms": 40, "positions_from_the_learned_potential_A": [[3.17, 4.91, 7.39], [0.87, 0.3, 8.56], [1.58, 3.0, 8.54], [0.08, 1.94, 9.3], [2.44, 4.66, 9.12], [3.28, 0.95, 9.67], [4.01, 3.64, 9.65], [1.68, 4.38, 10.94], [0.84, 1.69, 11.09], [3.33, 2.42, 12.21], [4.09, 5.15, 12.23], [2.43, 4.13, 12.79], [0.01, 1.43, 12.83], [0.8, 3.12, 13.39], [1.59, 0.46, 13.41], [4.09, 1.19, 14.58], [3.23, 3.89, 14.65], [0.85, 4.62, 15.83], [1.64, 1.96, 15.84], [0.0, 0.95, 16.42], [2.44, 3.65, 16.42], [3.24, 5.33, 17.0], [4.03, 2.68, 17.01], [1.65, 3.4, 18.19], [0.79, 0.72, 18.25], [3.3, 1.45, 19.43], [4.09, 4.18, 19.45], [2.43, 3.17, 19.98], [0.0, 0.47, 20.03], [0.81, 2.15, 20.59], [1.6, 4.9, 20.59], [4.16, 0.23, 21.82], [3.21, 2.87, 21.83], [0.86, 3.65, 22.94], [1.67, 1.03, 23.06], [0.04, 0.01, 23.72], [2.45, 2.73, 23.57], [3.15, 4.45, 24.09], [4.05, 1.82, 24.21], [1.8, 2.63, 25.5], [4.07, 3.35, 46.37], [0.98, 1.17, 46.11], [2.06, 0.34, 45.35], [4.56, 2.14, 45.57], [3.51, 0.88, 45.27], [1.76, 4.51, 44.41], [0.17, 2.45, 44.0], [0.84, 3.73, 43.31], [4.72, 4.85, 42.74], [1.78, 3.15, 42.13], [2.75, 0.75, 41.6], [4.22, 0.13, 41.36], [1.78, 1.93, 41.06], [0.3, 1.32, 40.83], [4.19, 4.33, 40.26], [2.32, 2.54, 39.67], [3.26, 3.73, 39.1], [2.32, 4.91, 38.53], [4.19, 3.12, 37.93], [0.3, 0.74, 37.36], [1.78, 0.14, 37.14], [4.22, 1.93, 36.84], [2.74, 1.32, 36.61], [1.75, 4.33, 36.04], [4.76, 2.54, 35.45], [0.82, 3.73, 34.88], [4.76, 4.91, 34.31], [1.75, 3.12, 33.71], [2.74, 0.74, 33.14], [4.22, 0.14, 32.92], [1.78, 1.93, 32.62], [0.3, 1.32, 32.39], [4.19, 4.33, 31.82], [2.31, 2.55, 31.23], [3.28, 3.71, 30.65], [2.39, 4.91, 30.04], [4.24, 3.03, 29.54], [0.42, 0.75, 28.76], [1.89, 0.1, 28.62], [4.3, 1.95, 28.34], [2.86, 1.28, 28.09], [1.89, 4.22, 27.6], [4.72, 2.73, 27.0], [0.91, 3.77, 26.4], [0.48, 4.95, 25.5]], "relaxed_positions_A": [[3.17, 4.91, 7.39], [0.87, 0.3, 8.56], [1.58, 3.0, 8.54], [0.08, 1.94, 9.3], [2.44, 4.66, 9.12], [3.28, 0.95, 9.67], [4.01, 3.64, 9.65], [1.68, 4.38, 10.94], [0.84, 1.69, 11.09], [3.33, 2.42, 12.21], [4.09, 5.15, 12.23], [2.43, 4.13, 12.79], [0.01, 1.43, 12.83], [0.8, 3.12, 13.39], [1.59, 0.46, 13.41], [4.09, 1.19, 14.58], [3.23, 3.89, 14.65], [0.85, 4.62, 15.83], [1.64, 1.96, 15.84], [0.0, 0.95, 16.42], [2.44, 3.65, 16.42], [3.24, 5.33, 17.0], [4.03, 2.68, 17.01], [1.65, 3.4, 18.19], [0.79, 0.72, 18.25], [3.3, 1.45, 19.43], [4.09, 4.18, 19.45], [2.43, 3.17, 19.99], [0.0, 0.47, 20.02], [0.8, 2.15, 20.58], [1.59, 4.9, 20.58], [4.16, 0.23, 21.81], [3.19, 2.88, 21.83], [0.85, 3.66, 22.93], [1.66, 1.04, 23.07], [0.04, 0.02, 23.72], [2.44, 2.75, 23.57], [3.15, 4.46, 24.07], [4.03, 1.82, 24.2], [1.81, 2.63, 25.5], [4.08, 3.35, 46.36], [0.99, 1.17, 46.1], [2.07, 0.34, 45.34], [4.58, 2.14, 45.56], [3.52, 0.88, 45.26], [1.78, 4.51, 44.4], [0.18, 2.45, 44.0], [0.85, 3.72, 43.3], [4.73, 4.84, 42.73], [1.79, 3.15, 42.12], [2.76, 0.75, 41.59], [4.23, 0.13, 41.35], [1.79, 1.93, 41.05], [0.32, 1.32, 40.82], [4.21, 4.33, 40.25], [2.34, 2.53, 39.66], [3.27, 3.72, 39.09], [2.34, 4.91, 38.52], [4.21, 3.12, 37.92], [0.32, 0.74, 37.35], [1.79, 0.13, 37.13], [4.24, 1.93, 36.83], [2.76, 1.32, 36.6], [1.76, 4.33, 36.03], [4.78, 2.53, 35.44], [0.83, 3.72, 34.87], [4.78, 4.91, 34.3], [1.76, 3.12, 33.7], [2.76, 0.74, 33.13], [4.24, 0.13, 32.91], [1.79, 1.93, 32.61], [0.32, 1.32, 32.39], [4.21, 4.33, 31.81], [2.32, 2.54, 31.22], [3.29, 3.71, 30.64], [2.39, 4.92, 30.04], [4.25, 3.04, 29.53], [0.42, 0.74, 28.75], [1.89, 0.1, 28.62], [4.3, 1.95, 28.34], [2.86, 1.28, 28.08], [1.91, 4.22, 27.6], [4.72, 2.73, 26.99], [0.91, 3.77, 26.41], [0.49, 4.94, 25.49]], "largest_force_eV_per_A": 0.039}, "notes_on_the_results": {"warnings": ["ZnPtF₆'s bare levels, and so the dipole, are those of its partly filled plane, and may be far from a real surface's. So may the line-up, where the crystals hardly bond.", "The comparison with measurements ranked the pairs of endings by their works of separation less the learned potential's costs of cutting their faces, and wasn't repeated with this ranking."], "why_null": "Values of work_of_separation_J_per_m2 and other_endings that aren't known to be sound are left out."}, "run_times": ["structure search with the learned potential PET-MAD and D3 (85 atoms): 553 s on 16 vCPUs (AMD EPYC).", "r²SCAN+rVV10 potentials and edges of a bulk crystal in our DFT code, 2 runs (8 to 9 atoms): 7 to 8 s each on 16 vCPUs (AMD EPYC).", "HSE06 band edges of a bulk crystal in our DFT code, 2 runs (8 to 9 atoms): 16 s each on 16 vCPUs (AMD EPYC, Intel Xeon).", "r²SCAN+rVV10 relaxation of a slab in our DFT code, 5 runs (40 to 85 atoms): 26 to 315 s each on 16 vCPUs (AMD EPYC, Intel Xeon).", "r²SCAN+rVV10 single point of a slab in our DFT code, 5 runs (40 to 85 atoms): 17 to 174 s each on 16 vCPUs (AMD EPYC, Intel Xeon).", "r²SCAN+rVV10 single points of two or three slabs that differ in their far faces, for the ranking, in our DFT code (45 to 54 atoms): 89 s on 16 vCPUs (Intel Xeon).", "HSE06 band edges of ZnPtF₆, at listed points and over the zone, in our DFT code (8 atoms): 18 s on 16 vCPUs (AMD EPYC).", "HSE06 band edges of SiO₂, at listed points and over the zone, in our DFT code (9 atoms): 8 s on 16 vCPUs (AMD EPYC)."]}